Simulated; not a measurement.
{"series": "Selective deposition: HfCl₄ [hafnium tetrachloride] on a layer of each inhibitor on bare amorphous HfO₂", "what_changes": "the inhibitor", "about": "These values are gathered from the members' own records, and the series may have further members that aren't given here. A pair of members is compared in the methods that have both. The methods disagree on it if two put it in opposite orders, each by more than any stated margin, and it's otherwise too close to tell if one is within that margin. Signs are counted likewise. A percentage is null where the mean size is within the margin. Agreement between methods doesn't show that they're right.", "quantities": [{"quantity": "the whole precursor's adsorption energy on the full layer, in eV", "methods_and_checks": ["Plane-wave PAW DFT on slabs in the DFT code. Learned potentials proposed the structures, r²SCAN+rVV10 converged them, and any other method is a single point on those. Energies have no zero-point terms. Each member has the fastest of its searched reactions, by transition-state theory at 250 °C and 10 Pa, so the sort can change along the series. A product can fall back until its by-product leaves, or until a further step uses it up, which is assumed to take a second. An H atom that splits off an arriving molecule on a metal is assumed not to return. The layer is one packing in a small periodic cell, on an ideal slab, and a missing molecule repeats in every cell. A real layer has a range of gaps, and boundaries and dirt, and can spread aside to make room. A co-reactant can also change it, as by hydrolysing a silane's remaining ligands. So these numbers don't say whether a real film grows. No barrier in a layer has been checked against a measurement. Forty cases on layers were searched again, from another seed and with twice the effort. In r²SCAN+rVV10, 76 bound states moved by 0.06 eV on average (5% of the binding), and three were lower by 0.2 to 0.9 eV. 126 reactions' tops moved by 0.15 eV (13% of their mean distance from the gas's level): 12 were lower by 0.2 to 1.3 eV, and 14 higher by 0.2 to 1.0. So the fastest rate at 250 °C moved over a hundredfold on 17 of 75 faces. Both searches share their potentials and their rules for sites, and can miss the same path. These are calculated steps on ideal slabs, and no forecast of whether or where a film grows, even where the methods agree. A rule that we built on such steps called 22 of 50 published cases of selective deposition rightly (44%), where always saying “no selectivity” gets 25."], "members": [{"member": "BuSH [butanethiol]", "r²SCAN+rVV10": -2.68, "rev-vdW-DF2": -2.27, "optB88-vdW": -2.5, "HSE06-D3(BJ)": -2.94, "ωB97M-V": -2.94}, {"member": "SiMe₃(NMe₂) [(dimethylamino)trimethylsilane]", "r²SCAN+rVV10": -3.07, "rev-vdW-DF2": -2.61, "optB88-vdW": -2.9, "HSE06-D3(BJ)": -3.46, "ωB97M-V": -3.45}, {"member": "aniline", "r²SCAN+rVV10": -2.36, "rev-vdW-DF2": -1.88, "optB88-vdW": -2.19, "HSE06-D3(BJ)": -2.65, "ωB97M-V": -2.75}], "agreement": {"margin": 0.1, "all methods": {"on_each_member's_sign": {"agree": 3, "disagree": 0}, "on_each_pair's_order": {"agree": 3, "disagree": 0}}, "rev-vdW-DF2 against r²SCAN+rVV10": {"on_each_member's_sign": {"agree": 3, "disagree": 0}, "on_each_pair's_order": {"agree": 3, "disagree": 0}, "mean_difference": 0.45, "mean_absolute_difference_as_percent_of_the_mean_size": 16.6, "mean_absolute_difference_in_changes_between_members_as_percent_of_their_mean_size": 9.9}, "optB88-vdW against r²SCAN+rVV10": {"on_each_member's_sign": {"agree": 3, "disagree": 0}, "on_each_pair's_order": {"agree": 3, "disagree": 0}, "mean_difference": 0.173, "mean_absolute_difference_as_percent_of_the_mean_size": 6.4, "mean_absolute_difference_in_changes_between_members_as_percent_of_their_mean_size": 1.4}, "HSE06-D3(BJ) against r²SCAN+rVV10": {"on_each_member's_sign": {"agree": 3, "disagree": 0}, "on_each_pair's_order": {"agree": 3, "disagree": 0}, "mean_difference": -0.313, "mean_absolute_difference_as_percent_of_the_mean_size": 11.6, "mean_absolute_difference_in_changes_between_members_as_percent_of_their_mean_size": 18.3}, "ωB97M-V against r²SCAN+rVV10": {"on_each_member's_sign": {"agree": 3, "disagree": 0}, "on_each_pair's_order": {"agree": 3, "disagree": 0}, "mean_difference": -0.343, "mean_absolute_difference_as_percent_of_the_mean_size": 12.7, "mean_absolute_difference_in_changes_between_members_as_percent_of_their_mean_size": 18.3}}}, {"quantity": "the energy of the fastest reaction's top on the full layer, from the reactants, in eV"}]}